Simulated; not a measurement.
{"formula": "Fr2AlTe3O12", "space_group": "R-3m", "property": "magnetic ground state among collinear orders", "method": {"name": "r²SCAN", "program": "dft", "known_error": "On oxides and halides that come out as metals without a U in our tests, it told rightly whether a magnet has a net moment or is an antiferromagnet in 25 of 44, and gave moments to 32 of 38 that have no magnetic order."}, "notes": ["The moments are spins alone, and a site's is that within a sphere whose radius is about 0.4 of its atom's shortest bond.", "A label such as O1 counts that element's sites, in the structure's order.", "The values with spin–orbit coupling rest on a further run, with no atom moved and the spins started along c. All the others leave it out.", "Nearly all the compounds of Fr from which the hull is built are copies of like elements' compounds, so a missing competing phase is likelier than usual.", "Without a U, r²SCAN can turn an insulating oxide or halide with moments into a metal.", "r²SCAN can give a metal moments that are too large, or that the real one lacks, and can choose the wrong order."], "caution": "Some of these results are doubtful; see the notes after them.", "values": {"magnetic_order": "ferromagnetic", "kind_of_order_is_decided_in_this_method": true, "net_moment_μB_per_formula_unit": 1.0, "magnetisation_T": 0.045, "site_moments_μB": {"O1": 0.13}, "spin_polarisation_at_fermi_level_percent": -100, "whole_band_gap_of_the_insulating_spin_eV": 2.11, "with_spin_orbit": {"net_spin_moment_μB_per_formula_unit": 1.0}, "without_it_on_the_same_k_points": {"net_spin_moment_μB_per_formula_unit": 1.0}, "list_of_orders": [{"order": "parallel spins", "energy_meV_per_magnetic_atom": 0}, {"order": "no moments", "energy_meV_per_magnetic_atom": 12.1}]}, "structure": {"cell": {"a": 7.24, "c": 17.149}, "sites": [["Fr", "6c", 0, 0, 0.3714], ["Al", "3a", 0, 0, 0], ["Te", "9d", 0.5, 0, 0.5], ["O", "18h", 0.1262, 0.8738, 0.9384], ["O", "18h", 0.1298, 0.8702, 0.1929]], "relaxed_in": "r²SCAN", "starting_structure": "a guess, made by putting other elements into another crystal's structure, with its cell estimated from like compounds, by learned potentials and a fit to DFT's volumes"}, "ground_state": {"method": "r²SCAN", "program": "dft", "energy_above_hull_meV_per_atom": 16}, "notes_on_the_results": {"notes": ["By their coarse meshes of k-points, the list's energies can be several meV off.", "The polarisation is averaged over about 0.1 eV, and is negative since it favours the minority spin.", "This is the lowest state found from seven collinear starts. The list's distances and energies, per magnetic atom, are from rougher runs with fewer k-points, on the structure relaxed from parallel spins. With the two compared states relaxed and with the full k-points, the best other state lies 10.4 meV per magnetic atom higher. The atoms that count as magnetic here are half of the O.", "The ground state's Fermi level lies about 0.2 eV below a gap of about 1.7 eV, with 1 hole between them for every 18 atoms. It is a half-metal, with its gap in the majority spin."]}}